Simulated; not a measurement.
{"material": "P-3m1 Ac₂O₃(0001) on P6₃/mmc InSe(0001)", "family": "junctions of semiconductors and insulators", "design": {"substrate": "InSe", "film": "Ac2O3", "fit": 1}, "method": "One abrupt interface between two stoichiometric slabs in vacuum, at 0 K, with the film strained to the substrate. Indices are on the axes of each space group's standard setting. Each crystal was relaxed beforehand in r²SCAN+rVV10 in VASP. The learned potential PET-MAD ranked its faces and endings, and with D3 chose the arrangement, and but for magnetic metals and some other magnets set the film's thinning and inner displacements and each slab's far face, which DFT holds as they are. r²SCAN+rVV10 in our DFT code (PAW, 480 eV, dipole correction) relaxed up to 6 Å on each side of the interface, and the same atoms of each slab alone, for up to three pairs of endings. The values are those of the pair with the highest work of separation less the cost of its two cuts, which is the potential's less what the bare slabs gain in DFT. Band edges are those of the unstrained bulk crystals in HSE06, plus any spin–orbit shift from r²SCAN in VASP, lined up by the atoms' potentials in each slab's middle, and followed to the interface along any field there.", "check_against_measurements": {"summary": "The valence offsets were compared with published measurements on 103 pairs, whatever face was measured, and the conduction offsets on 40, many of them derived from measured gaps. They were 0.91 and 0.93 eV off (root mean square). Half of the valence offsets were within 0.38 eV, but 19 missed by over 1 eV, and the worst by 3.9 eV. Sorted afterwards, those with a face that is said to be made neutral by a partly filled plane, or with a warning of a field, did no better than predicting no change, and those with a gap of over 6 eV were about 1.2 eV off. The work and the dipole are unchecked. About a fifth of the library was added after this comparison: most of its magnets, ordered alloys and semimetals, every crystal of over 24 atoms, and those with Pr, Nd or a noble gas.", "properties": {"valence offset": {"bar": "missed, with a mean error in a change of 0.92 eV, against a bar of 0.35 and 1.76 for predicting no change", "least_change_taken_as_resolved": "0.95 eV"}, "conduction offset": {"bar": "missed, with a mean error in a change of 0.70 eV, against a bar of 0.35 and 1.42 for predicting no change", "least_change_taken_as_resolved": "0.95 eV"}}}, "warnings": ["Nothing tests how far the two crystals would react in time, or whether this interface could be grown. Other faces, endings or oxygen contents can give very different values."], "substrate": {"formula": "InSe", "space_group": "P6_3/mmc", "lattice_lengths_A": [4.026, 4.026, 16.911], "face": "(0001)", "cells_in_the_ending": 1, "outer_planes_before_relaxing": "Se, In at 1.3 Å", "on_the_relaxed_bare_face": "each element's outermost atom lies at a depth of 0.0 Å for Se and 1.3 Å for In", "hse06_gap_eV": 1.12, "r2scan_rvv10_gap_without_spin_orbit_coupling_eV": 0.81, "spin_orbit_coupling_included": true, "bare_ionisation_energy_eV": 5.7, "bare_electron_affinity_eV": 4.57}, "film": {"formula": "Ac2O3", "space_group": "P-3m1", "lattice_lengths_A": [4.085, 4.085, 6.266], "face": "(0001)", "cells_in_the_ending": 1, "outer_planes_before_relaxing": "O, Ac at 0.7 Å, O at 2.2 Å", "on_the_relaxed_bare_face": "each element's outermost atom lies at a depth of 0.0 Å for O and 0.6 Å for Ac", "note": "The lattice lengths are the unstrained crystal's, and the bare levels the strained film's.", "hse06_gap_eV": 4.88, "r2scan_rvv10_gap_without_spin_orbit_coupling_eV": 4.04, "spin_orbit_coupling_included": true, "bare_ionisation_energy_eV": 5.94, "bare_electron_affinity_eV": 1.06}, "fit": "1 cell of Ac₂O₃(0001) on 1 of InSe(0001), with [1-210] along [11-20], in 14.0 Å² and 27 atoms; the film is strained by −1.5% and −1.5% in the plane and +1.9% along its normal", "values": {"valence_offset_eV": -0.28, "conduction_offset_eV": 3.48, "work_of_separation_J_per_m2": 0.38, "shortest_distance_across_A": 3.41, "interface_dipole_eV": -0.03, "alignment": "straddling (type I), with the lower conduction edge in InSe and the higher valence edge in InSe"}, "standard_errors": {}, "definitions": {"valence_offset_eV": "The film's valence edge less the substrate's.", "conduction_offset_eV": "The film's conduction edge less the substrate's.", "work_of_separation_J_per_m2": "The energy to part the interface into two relaxed slabs, with the film still strained.", "shortest_distance_across_A": "The shortest distance between an atom of the substrate and one of the film.", "interface_dipole_eV": "How far joining raises the film's levels against the substrate's, from where a common vacuum level puts them."}, "search": ["the learned potential PET-MAD, with D3's dispersion, relaxed 32 placings, and has a work of separation of 1.18 J/m² for this one", "InSe ends, before relaxing and in one cell of its face, in Se, In at 1.3 Å", "Ac₂O₃ ends, before relaxing and in one cell of its face, in O, Ac at 0.7 Å, O at 2.2 Å"], "other_endings": [], "bonding": "shortest distance across 3.41 Å (O–Se, the film's atom first); contacts within 1.17 times their covalent radii and 0.7 Å of both atoms' shortest: Ac–Se 7.1 per nm² at 3.88 Å", "structure": {"cell_A": [[4.026, 0.0, 0.0], [-2.013, 3.486, 0.0], [0.0, 0.0, 56.0]], "symbols": "Se In In Se Se In In Se Se In In Se O Ac O Ac O O Ac O Ac O O Ac O Ac O", "substrate_atoms": 12, "positions_from_the_learned_potential_A": [[0.01, 2.33, 7.34], [2.02, 1.17, 8.61], [2.01, 1.16, 11.4], [0.0, 2.32, 12.67], [2.01, 1.16, 15.8], [0.0, 2.32, 17.07], [0.0, 2.32, 19.86], [2.01, 1.16, 21.13], [0.0, 2.32, 24.26], [2.01, 1.17, 25.49], [2.12, 1.02, 28.32], [0.11, 2.18, 29.7], [-1.9, 3.32, 48.66], [2.13, 1.0, 48.11], [0.11, 2.16, 46.51], [-1.89, 3.32, 45.04], [2.13, 1.0, 44.31], [-1.89, 3.33, 42.54], [2.13, 1.0, 41.82], [0.12, 2.16, 40.26], [-1.89, 3.33, 38.69], [2.13, 1.0, 37.97], [-1.89, 3.33, 36.28], [2.13, 1.0, 35.45], [0.12, 2.17, 34.15], [-1.89, 3.33, 32.43], [2.13, 1.01, 32.34]], "relaxed_positions_A": [[0.01, 2.33, 7.34], [2.02, 1.17, 8.61], [2.01, 1.16, 11.4], [0.0, 2.32, 12.67], [2.01, 1.16, 15.8], [0.0, 2.32, 17.07], [0.0, 2.32, 19.86], [2.01, 1.16, 21.13], [0.0, 2.32, 24.26], [2.01, 1.16, 25.51], [2.02, 1.15, 28.3], [0.0, 2.31, 29.56], [-1.95, 3.39, 49.07], [2.08, 1.07, 48.51], [0.06, 2.23, 46.92], [-1.94, 3.39, 45.44], [2.08, 1.07, 44.71], [-1.94, 3.39, 42.95], [2.08, 1.07, 42.23], [0.07, 2.23, 40.67], [-1.94, 3.39, 39.1], [2.08, 1.07, 38.38], [-1.94, 3.4, 36.57], [2.08, 1.07, 35.85], [0.06, 2.24, 34.3], [-1.95, 3.41, 32.73], [2.07, 1.08, 32.11]], "largest_force_eV_per_A": 0.046}, "run_times": ["structure search with the learned potential PET-MAD and D3 (27 atoms): 100 s on 16 vCPUs (AMD EPYC).", "r²SCAN+rVV10 potentials and edges of a bulk crystal in our DFT code (8 atoms): 8 s on 16 vCPUs (Intel Xeon).", "HSE06 band edges of a bulk crystal in our DFT code (8 atoms): 14 s on 16 vCPUs (Intel Xeon).", "r²SCAN+rVV10 potentials and edges of a bulk crystal in our DFT code (5 atoms): 3 s on 16 vCPUs (AMD EPYC).", "HSE06 band edges of a bulk crystal in our DFT code (5 atoms): 62 s on 16 vCPUs (AMD EPYC).", "r²SCAN+rVV10 relaxation of a slab in our DFT code, 2 runs (15 to 27 atoms): 152 to 1,260 s each on 16 vCPUs (Intel Xeon).", "r²SCAN+rVV10 single point of a slab in our DFT code, 2 runs (15 to 27 atoms): 19 to 195 s each on 16 vCPUs (Intel Xeon).", "r²SCAN+rVV10 relaxation of a slab in our DFT code (12 atoms): 20 s on 16 vCPUs (AMD EPYC).", "r²SCAN+rVV10 single point of a slab in our DFT code (12 atoms): 15 s on 16 vCPUs (AMD EPYC)."]}